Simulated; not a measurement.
{"material": "Pnma Ni₂Si(101) on F-43m GaP(110)", "family": "metals on semiconductors and insulators", "design": {"substrate": "GaP", "film": "Ni2Si", "fit": 1}, "method": "One abrupt interface between two stoichiometric slabs in vacuum, at 0 K, with the film strained to the substrate. Indices are on the axes of each space group's standard setting. Each crystal was relaxed beforehand in r²SCAN+rVV10 in VASP. The learned potential PET-MAD ranked its faces and endings, and with D3 chose the arrangement, and but for magnetic metals and some other magnets set the film's thinning and inner displacements and each slab's far face, which DFT holds as they are. r²SCAN+rVV10 in our DFT code (PAW, 480 eV, dipole correction) relaxed up to 6 Å on each side of the interface, and the same atoms of each slab alone, for up to three pairs of endings. The values are those of the pair with the highest work of separation less the cost of its two cuts, which is the potential's less what the bare slabs gain in DFT. Band edges are those of the unstrained bulk crystals in HSE06, plus any spin–orbit shift from r²SCAN in VASP, lined up by the atoms' potentials in each slab's middle, and followed to the interface along any field there.", "check_against_measurements": {"summary": "The barriers were compared with published measurements on 249 pairs, whatever face was measured and with a pair's two barriers related by its measured gap, and were 0.45 eV off for electrons and 0.53 for holes (root mean square), with the largest misses on wide gaps. Their differences between two substrates under one metal beat predicting none, though for electrons only narrowly without the gaps of over 5 eV, but those between two metals on one substrate didn't: they were 0.44 eV off against 0.38, though 70% of those measured at 0.2 eV or more had the right sign. The works were compared with those of 62 pairs, mostly from liquid drops on ceramics or glass and then raised by 28% (the median by which the solid metals' calculated surface energies exceed their liquids' measured surface tensions), and were 0.76 J/m² too high on average, most of all on nitrides, SiC and diamond, and their differences were worse than predicting none (1.04 against 0.54 J/m²). The dipole is unchecked. Where two metals' barriers were calculated to differ by 0.65 eV or more, the measured difference was typically a third of that, so a ranking of metals is the calculation's, and may not hold in real contacts. The 25 electron barriers that were calculated at 0.6 eV or less, with 1.5 eV or more for holes, were 0.5 eV too low on average. About a fifth of the library was added after this comparison: most of its magnets, ordered alloys and semimetals, every crystal of over 24 atoms, and those with Pr, Nd or a noble gas. Eleven electron barriers with those metals, seven of them Cr's, were then 0.77 eV off, or 0.43 without Cr on BN, which was 2.2 eV too low. Three more were stopped unfinished.", "properties": {"electron barrier": {"bar": "missed, with an error in a change of substrate of 0.63 eV, against a bar of 0.40 and 1.31 for predicting no change", "least_change_taken_as_resolved": "0.65 eV"}, "hole barrier": {"bar": "missed, with an error in a change of substrate of 0.80 eV, against a bar of 0.40 and 1.71 for predicting no change", "least_change_taken_as_resolved": "0.8 eV"}}, "failed": {"a barrier's change between two metals on one substrate": "an error of 0.44 eV, against a bar of 0.40 and 0.38 for predicting no change", "work of separation": "an error in a change of 1.04 J/m², against a bar of 0.45 and 0.54 for predicting no change"}}, "known_limit": "Against measurements of liquid metals on crystals with a gap, this method's works of separation did worse than predicting no change. They are those of ideal, clean faces, and can be many times the measured ones, above all on diamond, SiC and nitrides. Our DFT code often warns that a k-mesh, which is shifted off Γ, lacks the crystal's symmetry. For 107 bulk crystals with that warning, the HSE06 gaps were within 0.1 eV of VASP's. Its effect on the slabs is untested.", "warnings": ["Nothing tests how far the two crystals would react in time, or whether this interface could be grown. Other faces, endings or oxygen contents can give very different values."], "substrate": {"formula": "GaP", "space_group": "F-43m", "lattice_lengths_A": [5.434, 5.434, 5.434], "face": "(110)", "cells_in_the_ending": 1, "outer_planes_before_relaxing": "GaP, GaP at 1.9 Å", "on_the_relaxed_bare_face": "each element's outermost atom lies at a depth of 0.0 Å for P and 0.6 Å for Ga", "hse06_gap_eV": 2.21, "r2scan_rvv10_gap_without_spin_orbit_coupling_eV": 1.79, "spin_orbit_coupling_included": true, "bare_ionisation_energy_eV": 5.75, "bare_electron_affinity_eV": 3.53}, "film": {"formula": "Ni2Si", "space_group": "Pnma", "lattice_lengths_A": [4.913, 3.698, 6.996], "face": "(101)", "cells_in_the_ending": 1, "outer_planes_before_relaxing": "NiSi, Ni₂ at 0.5 Å, NiSi at 1.0 Å, NiSi at 2.1 Å", "on_the_relaxed_bare_face": "each element's outermost atom lies at a depth of 0.0 Å for Ni and 0.2 Å for Si", "note": "The lattice lengths are the unstrained crystal's, and the bare levels the strained film's.", "bare_work_function_eV": 5.01}, "fit": "2 cells of Ni₂Si(101) on 3 of GaP(110), with [010] along [1-10], in 62.6 Å² and 132 atoms; the film is strained by +3.9% and −4.7% in the plane and +0.9% along its normal", "values": {"electron_barrier_eV": 1.21, "hole_barrier_eV": 1.0, "work_of_separation_J_per_m2": 2.02, "shortest_distance_across_A": 2.17, "interface_dipole_eV": 0.26}, "standard_errors": {}, "definitions": {"electron_barrier_eV": "The substrate's conduction edge less the Fermi level.", "hole_barrier_eV": "The Fermi level less the substrate's valence edge.", "work_of_separation_J_per_m2": "The energy to part the interface into two relaxed slabs, with the film still strained.", "shortest_distance_across_A": "The shortest distance between an atom of the substrate and one of the film.", "interface_dipole_eV": "How far joining raises the film's levels against the substrate's, from where a common vacuum level puts them."}, "search": ["the learned potential PET-MAD, with D3's dispersion, relaxed 48 placings of 3 pairs of endings, and has a work of separation of 2.16 J/m² for this one", "GaP ends, before relaxing and in one cell of its face, in GaP, GaP at 1.9 Å", "Ni₂Si ends, before relaxing and in one cell of its face, in NiSi, Ni₂ at 0.5 Å, NiSi at 1.0 Å, NiSi at 2.1 Å"], "other_endings": ["in the same DFT with Ni₂Si ending in NiSi, Ni₂Si at 0.7 Å, Ni at 1.2 Å, NiSi at 2.2 Å, which ranks 0.09 J/m² behind: electron barrier 0.97 eV, hole barrier 1.25 eV, dipole +0.54 eV and work of separation 1.99 J/m², with a bare work function of 5.04 eV for Ni₂Si and Ni–P nearest across (its joined cell's furthest atom, of Ga, moved 0.76 Å)", "in the same DFT with Ni₂Si ending in Ni₂Si, NiSi at 0.8 Å, NiSi at 1.8 Å, Ni₂Si at 2.4 Å, which ranks 0.45 J/m² behind: electron barrier 1.03 eV, hole barrier 1.18 eV, dipole +0.33 eV and work of separation 1.81 J/m², with a bare work function of 4.90 eV for Ni₂Si and Ni–P nearest across (its joined cell's furthest atom, of Ga, moved 0.56 Å)"], "bonding": "shortest distance across 2.17 Å (Ni–P, the film's atom first); contacts within 1.17 times their covalent radii and 0.7 Å of both atoms' shortest: Ni–P 11.2 per nm² at 2.17–2.44 Å, Ni–Ga 11.2 per nm² at 2.47–2.61 Å, Si–P 1.6 per nm² at 2.53 Å, Si–Ga 1.6 per nm² at 2.55 Å", "structure": {"cell_A": [[3.843, 0.0, 0.0], [0.0, 16.303, 0.0], [0.0, 0.0, 43.2]], "symbols": "Ga P Ga P Ga P Ga P Ga P Ga P Ga P Ga P Ga P Ga P Ga P Ga P Ga P Ga P Ga P Ga P Ga P Ga P Ga P Ga P Ga P Ga P Ga P Ga P Ga P Ga P Ga P Ga P Ga P Ga P Ni Si Ni Ni Ni Si Si Ni Ni Ni Si Ni Ni Si Ni Ni Ni Si Si Ni Ni Ni Si Ni Ni Si Ni Ni Ni Si Si Ni Ni Ni Si Ni Ni Si Ni Ni Ni Si Si Ni Ni Ni Si Ni Ni Si Ni Ni Ni Si Si Ni Ni Ni Si Ni Ni Si Ni Ni Ni Si Si Ni Ni Ni Si Ni", "substrate_atoms": 60, "positions_from_the_learned_potential_A": [[1.92, 2.34, 7.27], [3.84, 1.2, 6.67], [3.84, 0.0, 8.72], [1.92, 4.08, 8.81], [1.92, 2.7, 10.74], [3.84, 1.34, 10.7], [0.0, 0.0, 12.64], [1.92, 4.08, 12.64], [1.92, 2.72, 14.56], [0.0, 1.36, 14.56], [0.0, 0.0, 16.48], [1.92, 4.08, 16.48], [1.92, 2.72, 18.4], [0.0, 1.36, 18.4], [3.84, 16.29, 20.27], [1.91, 4.08, 20.33], [1.84, 2.63, 22.18], [3.76, 1.28, 22.21], [3.81, 16.2, 24.09], [1.78, 3.82, 24.16], [1.92, 7.77, 7.27], [3.84, 6.64, 6.67], [3.84, 5.44, 8.72], [1.92, 9.51, 8.81], [1.92, 8.14, 10.74], [3.84, 6.77, 10.7], [0.0, 5.43, 12.64], [1.92, 9.51, 12.64], [1.92, 8.15, 14.56], [0.0, 6.79, 14.56], [0.0, 5.43, 16.48], [1.92, 9.51, 16.48], [1.92, 8.15, 18.4], [0.0, 6.79, 18.4], [3.84, 5.46, 20.34], [1.92, 9.49, 20.36], [1.95, 8.15, 22.32], [0.01, 6.79, 22.29], [3.67, 5.38, 24.15], [2.23, 9.72, 24.14], [1.92, 13.21, 7.27], [3.84, 12.07, 6.67], [3.84, 10.87, 8.72], [1.92, 14.95, 8.81], [1.92, 13.57, 10.74], [3.84, 12.2, 10.7], [0.0, 10.87, 12.64], [1.92, 14.94, 12.64], [1.92, 13.59, 14.56], [0.0, 12.23, 14.56], [0.0, 10.87, 16.48], [1.92, 14.94, 16.48], [1.92, 13.59, 18.4], [0.0, 12.23, 18.4], [0.01, 10.85, 20.3], [1.93, 14.97, 20.27], [1.98, 13.64, 22.17], [0.07, 12.31, 22.14], [0.33, 11.24, 24.18], [1.87, 14.74, 24.27], [3.44, 11.03, 36.53], [1.52, 14.82, 36.36], [3.44, 16.0, 36.17], [1.52, 9.59, 36.15], [3.44, 13.53, 36.01], [1.52, 12.01, 35.9], [3.44, 9.6, 34.79], [1.52, 16.1, 34.38], [3.44, 11.87, 34.18], [1.52, 13.57, 34.2], [3.44, 14.82, 34.05], [1.52, 10.26, 33.62], [3.44, 0.41, 32.71], [1.52, 12.15, 32.4], [3.44, 13.39, 32.22], [1.52, 15.11, 32.18], [3.44, 10.9, 31.9], [1.52, 1.06, 31.58], [3.45, 15.11, 30.74], [1.51, 13.42, 30.4], [3.45, 1.05, 30.13], [1.51, 10.96, 30.17], [3.43, 12.15, 29.89], [1.53, 15.76, 29.59], [3.42, 14.04, 28.65], [1.61, 1.33, 28.22], [3.41, 10.63, 28.03], [1.49, 12.38, 28.1], [3.51, 0.06, 27.86], [1.49, 14.72, 27.51], [3.4, 12.36, 26.6], [1.46, 10.62, 26.26], [3.36, 14.65, 26.1], [1.62, 0.23, 25.97], [3.56, 9.12, 26.14], [1.47, 13.1, 25.68], [3.44, 2.88, 36.53], [1.52, 6.67, 36.36], [3.44, 7.85, 36.17], [1.52, 1.44, 36.15], [3.44, 5.38, 36.01], [1.52, 3.86, 35.9], [3.44, 1.45, 34.79], [1.52, 7.95, 34.38], [3.44, 3.72, 34.18], [1.52, 5.41, 34.2], [3.44, 6.67, 34.05], [1.52, 2.11, 33.62], [3.44, 8.56, 32.71], [1.52, 3.99, 32.4], [3.44, 5.24, 32.22], [1.52, 6.96, 32.18], [3.44, 2.75, 31.9], [1.52, 9.21, 31.58], [3.43, 7.01, 30.82], [1.56, 5.25, 30.46], [3.43, 9.26, 30.2], [1.53, 2.75, 30.1], [3.47, 4.0, 29.97], [1.5, 7.6, 29.71], [3.54, 5.9, 28.79], [1.49, 9.48, 28.41], [3.55, 2.58, 28.11], [1.64, 4.33, 28.19], [3.38, 8.17, 28.14], [1.61, 6.69, 27.6], [3.58, 4.45, 26.85], [1.69, 2.79, 26.18], [3.59, 6.7, 26.25], [1.66, 8.11, 25.59], [3.58, 1.52, 26.05], [1.66, 5.25, 25.81]], "relaxed_positions_A": [[1.92, 2.34, 7.27], [3.84, 1.2, 6.67], [3.84, 0.0, 8.72], [1.92, 4.08, 8.81], [1.92, 2.7, 10.74], [3.84, 1.34, 10.7], [0.0, 0.0, 12.64], [1.92, 4.08, 12.64], [1.92, 2.72, 14.56], [0.0, 1.36, 14.56], [0.0, 0.0, 16.48], [1.92, 4.08, 16.48], [1.92, 2.72, 18.4], [0.0, 1.36, 18.4], [3.83, 16.3, 20.28], [1.9, 4.07, 20.34], [1.84, 2.64, 22.21], [3.76, 1.29, 22.22], [3.79, 16.19, 24.08], [1.72, 3.82, 24.19], [1.92, 7.77, 7.27], [3.84, 6.64, 6.67], [3.84, 5.44, 8.72], [1.92, 9.51, 8.81], [1.92, 8.14, 10.74], [3.84, 6.77, 10.7], [0.0, 5.43, 12.64], [1.92, 9.51, 12.64], [1.92, 8.15, 14.56], [0.0, 6.79, 14.56], [0.0, 5.43, 16.48], [1.92, 9.51, 16.48], [1.92, 8.15, 18.4], [0.0, 6.79, 18.4], [3.83, 5.45, 20.35], [1.91, 9.49, 20.36], [1.91, 8.15, 22.33], [-0.02, 6.79, 22.28], [3.65, 5.42, 24.19], [2.2, 9.75, 24.14], [1.92, 13.21, 7.27], [3.84, 12.07, 6.67], [3.84, 10.87, 8.72], [1.92, 14.95, 8.81], [1.92, 13.57, 10.74], [3.84, 12.2, 10.7], [0.0, 10.87, 12.64], [1.92, 14.94, 12.64], [1.92, 13.59, 14.56], [0.0, 12.23, 14.56], [0.0, 10.87, 16.48], [1.92, 14.94, 16.48], [1.92, 13.59, 18.4], [0.0, 12.23, 18.4], [-0.01, 10.85, 20.32], [1.92, 14.98, 20.27], [1.95, 13.64, 22.17], [0.04, 12.31, 22.16], [0.32, 11.28, 24.23], [1.87, 14.73, 24.28], [3.48, 11.08, 36.6], [1.56, 14.87, 36.43], [3.48, 16.05, 36.25], [1.56, 9.64, 36.23], [3.48, 13.57, 36.08], [1.56, 12.06, 35.97], [3.48, 9.65, 34.86], [1.56, 16.15, 34.45], [3.49, 11.92, 34.25], [1.56, 13.61, 34.27], [3.48, 14.87, 34.12], [1.56, 10.31, 33.69], [3.49, 0.46, 32.79], [1.56, 12.19, 32.48], [3.49, 13.44, 32.3], [1.56, 15.15, 32.26], [3.48, 10.95, 31.97], [1.56, 1.1, 31.66], [3.49, 15.08, 30.76], [1.55, 13.41, 30.49], [3.5, 1.03, 30.22], [1.56, 10.97, 30.21], [3.48, 12.16, 29.91], [1.57, 15.75, 29.64], [3.45, 14.03, 28.67], [1.6, 1.31, 28.28], [3.46, 10.65, 28.09], [1.53, 12.4, 28.12], [3.52, 0.06, 27.92], [1.52, 14.72, 27.54], [3.43, 12.36, 26.65], [1.5, 10.55, 26.33], [3.38, 14.65, 26.13], [1.57, 0.17, 25.97], [3.57, 9.08, 26.17], [1.5, 13.09, 25.7], [3.48, 2.93, 36.6], [1.56, 6.72, 36.43], [3.48, 7.9, 36.25], [1.56, 1.48, 36.23], [3.48, 5.42, 36.08], [1.56, 3.91, 35.97], [3.48, 1.5, 34.86], [1.56, 8.0, 34.45], [3.49, 3.77, 34.25], [1.56, 5.46, 34.27], [3.48, 6.72, 34.12], [1.56, 2.16, 33.69], [3.49, 8.61, 32.79], [1.56, 4.04, 32.48], [3.49, 5.29, 32.3], [1.56, 7.0, 32.26], [3.48, 2.79, 31.97], [1.56, 9.25, 31.66], [3.48, 6.99, 30.85], [1.59, 5.25, 30.52], [3.48, 9.26, 30.28], [1.58, 2.74, 30.11], [3.51, 4.0, 29.99], [1.55, 7.62, 29.76], [3.55, 5.91, 28.81], [1.54, 9.5, 28.48], [3.54, 2.55, 28.15], [1.65, 4.36, 28.21], [3.45, 8.19, 28.2], [1.63, 6.72, 27.63], [3.58, 4.43, 26.9], [1.63, 2.76, 26.22], [3.6, 6.71, 26.29], [1.67, 8.1, 25.51], [3.52, 1.46, 26.08], [1.68, 5.25, 25.83]], "largest_force_eV_per_A": 0.022}, "run_times": ["structure search with the learned potential PET-MAD and D3 (132 atoms): 398 s on 16 vCPUs (AMD EPYC).", "r²SCAN+rVV10 potentials and edges of a bulk crystal in our DFT code (2 atoms): 3 s on 16 vCPUs (AMD EPYC).", "HSE06 band edges of a bulk crystal in our DFT code (2 atoms): 8 s on 16 vCPUs (Intel Xeon).", "r²SCAN+rVV10 relaxation of a slab in our DFT code, 7 runs (60 to 132 atoms): 30 to 526 s each on 16 vCPUs (AMD EPYC, Intel Xeon).", "r²SCAN+rVV10 single point of a slab in our DFT code, 7 runs (60 to 132 atoms): 57 to 297 s each on 16 vCPUs (AMD EPYC, Intel Xeon)."]}